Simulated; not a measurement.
{"formula": "Ra2GdPaO6", "space_group": "Fm-3m", "property": "orbital make-up of the electronic states", "method": {"name": "r²SCAN, with Löwdin's projections of the states", "program": "our DFT code", "known_error": "In our tests on 61 crystals, our DFT code and VASP agreed within 0.05 eV on a centre and 1 point on a share nine times in ten, but another choice of orbitals often changes a share by 10 to 60% of itself, and typically moves a centre by 0.1 eV, or by 0.3 for an early metal's d and 0.7 for a metal's p."}, "notes": ["Our DFT code projects the states on free atoms' orbitals, made orthogonal by Löwdin's method, and our own script averages over energy, so counts and shares are approximate.", "A shell's centre is the mean energy of the middle 80% of its filled states, over all its element's atoms, and its marks are the means around their 10% and 90% points. Its count includes its share of the bonds, so a formally empty shell has one too.", "What a shell has below the lowest energy that is counted, as in the 2s bands of N, O and F, is left out, so its count can be short.", "r²SCAN puts Gd's filled 4f states about 3 eV too high, and its empty ones too low.", "Energies are from the valence-band top, and states are counted down to −12 eV. A shell may have gaps between its marks, so its centre is a mean and needn't be a level. Weight in a distant band can pull a mark far out, and the centre too.", "In reality the 5f states of Pa are much changed by spin–orbit coupling and by correlation, which are left out, so their figures are only a rough guide.", "The shares of the highest filled and the lowest empty state are means over any states that are degenerate with them. Those within 0.3 eV can differ, since a flatter band nearby can outweigh that state.", "The rest of the states lies in shells that aren't named, such as most elements' outer s, or in no orbital, as between the atoms. Most metals' empty p shells aren't projected on, so their neighbours' counts and shares take in part of that weight.", "The empty d shell of Ra is projected on for the shares, and not for the counts.", "The d shells of Ra, Gd and Pa are wide enough to take in part of the neighbours' states, so their weight in the filled states can be too high.", "These states are calculated without spin–orbit coupling, which would split Gd 4f.", "The remaining notes are on the crystal's structure and ground state.", "Nearly all the compounds of Ra from which the hull is built are copies of like elements' compounds, so a missing competing phase is likelier than usual.", "Few compounds of Pa have been made, so a missing competing phase is likelier than usual.", "The gap in r²SCAN is typically 20 to 30% too narrow, by our tests.", "With spin–orbit coupling a gap in r²SCAN is usually too narrow, so it needn't be nearer the real one than the gap without.", "r²SCAN can choose the wrong magnetic order, or give one to a crystal that really has none."], "caution": "The crystal's structure or ground state is in some doubt; see the notes after the results.", "values": {"filled_shells": {"Gd 5d": {"electrons_per_atom": 1.3, "centre_eV": -2.51, "lower_mark_eV": -5.2, "upper_mark_eV": -1.3}, "Gd 4f": {"electrons_per_atom": 7.1, "centre_eV": -1.98, "lower_mark_eV": -2.5, "upper_mark_eV": -1.2}, "Pa 6d": {"electrons_per_atom": 1.8, "centre_eV": -2.91, "lower_mark_eV": -5.8, "upper_mark_eV": -2.2}, "Pa 5f": {"electrons_per_atom": 1.6, "centre_eV": -1.7, "lower_mark_eV": -2.4, "upper_mark_eV": -0.6}, "O 2p": {"electrons_per_atom": 4.9, "centre_eV": -1.84, "lower_mark_eV": -3.1, "upper_mark_eV": -0.6}}, "shares_within_0.3_eV_of_the_valence_band_top_percent": {"O 2p": 74, "Gd 4f": 11, "Pa 5f": 7, "Ra 6d": 1, "the rest": 8}, "shares_within_0.3_eV_of_the_conduction_band_bottom_percent": {"Pa 5f": 97, "Ra 6d": 2, "the rest": 1}, "shares_of_the_highest_filled_state_percent": {"O 2p": 72, "Gd 4f": 12, "Pa 5f": 7, "the rest": 9}, "shares_of_the_lowest_empty_state_percent": {"Pa 5f": 98, "the rest": 1}, "other_spins_edge_below_the_valence_band_top_eV": 0.33, "other_spins_edge_above_the_conduction_band_bottom_eV": 0.0, "top_and_bottom_have_opposite_spins": true}, "structure": {"cell": {"a": 8.924}, "sites": [["Ra", "8c", 0.25, 0.25, 0.25], ["Gd", "4a", 0, 0, 0], ["Pa", "4b", 0.5, 0.5, 0.5], ["O", "24e", 0.2561, 0, 0]], "relaxed_in": "r²SCAN", "starting_structure": "a guess, made by putting other elements into another crystal's structure, with its cell estimated from like compounds, by learned potentials and a fit to DFT's volumes"}, "ground_state": {"method": "r²SCAN", "program": "our DFT code", "energy_above_hull_meV_per_atom": 0, "magnetic_order": "ferromagnetic", "kind_of_order_is_decided_in_this_method": false}, "notes_on_the_results": {"notes": ["The remaining notes are on the crystal's structure and ground state.", "The magnetic order is undecided, since the lowest states are too close to rank with confidence."]}, "run_times": {"this_property": ["Our DFT code, r²SCAN single point with density of states, 2 runs (10 atoms, 5×5×5 k-mesh, 11×11×11 k-mesh for the density of states, spin-polarised): 20 to 21 s each on 16 vCPUs (Intel Xeon).", "Of these, the runs added for the analysis of the shells (methods run: r²SCAN) used 5.3 vCPU-minutes.", "Of these, the runs added for the analysis of the band edges (methods run: r²SCAN) used 5.6 vCPU-minutes.", "A calculation may also rest on runs that weren't added for it."]}}